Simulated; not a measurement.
{"title": "Ordered monolayers of R–PO(OH)₂ (R = butyl) on bare β-Ga₂O₃(010)", "method": "Plane-wave PAW DFT in VASP 6.6.1, at 0 K with no vibrations. rev-vdW-DF2 relaxed the structures, and r²SCAN+rVV10, optB88-vdW and BEEF-vdW are single points on those. The three vdW-DFs use VASP's recommended PAW datasets at 500 eV, and r²SCAN+rVV10 harder ones at 600 eV. The single points have real-space projectors, a dipole correction and on a metal a finer mesh of k-points than the relaxations. Smearing is Gaussian, of 0.15 eV on a metal and otherwise 0.03, and energies are extrapolated to none. At each density, rigid molecules with extended chains were packed from random starts, the learned potential PET-MAD-S with D3 relaxed and varied the best of those, and DFT relaxed the lowest few. The free molecule is the lowest of up to four conformers, with its chain extended. A second search on the potential began from the lowest arrangements of the heads and their protons that it had found with ethyl tails. Where a layer seemed to lie too high it had a further start, which was built from a like layer with another tail or on a like face, or came from a longer search on the potential.", "known_errors": "This kind of calculation missed our marks against measured monolayers, each of which was compared at its measured density, or else at the one with the lowest energy per molecule. For 33 layers the change of work function was off by 0.5 to 0.6 eV (69 to 87%, by the functional), mostly too negative, which is about as poor as guessing one value. Only 8 of those were measured from a clean face, and there rev-vdW-DF2 was off by 0.4 eV (56%). The tilts of 22 were off by 23° (109%), mostly too large. The thicknesses of 13 were off by 18%, and the densities of 18 by 19%, both mostly too small. The energies are unchecked. A second, harder search of 55 random layers found a packing over 0.1 eV lower for 3 of them, by up to 0.3 eV (16%). It moved their changes of work function, which depend strongly on the packing, by about 0.14 eV (12%) on average, and by up to 1.6 eV. Finer k-points moved 16 layers' energies by at most 0.02 eV (0.3% on average). The layer is a perfect crystal with at most three molecules in its cell, on a flat face. So small a cell can space the heads unevenly, which overstates a layer's crowding. A real layer has disordered chains, domains and pinholes, and may rebuild the face, as thiolates do on Cu, Ag and Au by binding adatoms. The search started from the stated form of the head, with acidic protons free to move, so another form may be lower. No barrier to forming the layer, or to its falling apart, was calculated. The energies leave out the entropy that a gas loses on binding, and any solvent, so they don't by themselves say which density forms. ", "face": {"name": "bare β-Ga₂O₃(010)", "made": "The slab was cut from the bulk crystal, with 6 planes, of which the lowest 2 are held. Its back is bare and relaxed. It keeps the lattice constants of r²SCAN+rVV10, and was relaxed again in each layer's own cell.", "known_error": "The values are for the face as it was prepared, unless a doubt says otherwise. "}, "molecule": {"formula": "C₄H₁₁O₃P", "smiles": "OP(=O)(O)CCCC", "R": "butyl"}, "equation": "R–PO(OH)₂ → RPO₃H* + H*", "notation": "* marks what is on the face, and a negative energy is downhill from the clean face and the gas. The H* is on one of the face's anions. A tilt is from the face's normal, and the thickness runs from the clean face's highest atom to each molecule's highest, both other than H, and is averaged over the cell's molecules. The change of work function is that of the vacuum level over the face, against that under the slab. It leaves out band bending.", "layers": [{"molecules_per_nm²": 4.37, "area_per_molecule_Å²": 22.9, "molecules_in_the_cell": 3, "k_points": "2×3", "energy_of_the_equation_per_molecule_eV": {"rev-vdW-DF2": -3.49, "r²SCAN+rVV10": -3.89, "optB88-vdW": -3.78}, "energy_per_area_in_rev-vdW-DF2_eV_per_nm²": -15.2, "tilt_of_each_tail_degrees": [38, 47, 28], "thickness_Å": 6.9, "gauche_bonds_within_the_cell's_tails": 0, "each_molecule's_bonds_to_the_face_Å": ["O–Ga 2.04, O–Ga 2.16", "O–Ga 1.83, O–Ga 1.86", "O–Ga 1.94"], "packings_relaxed_with_the_potential": 476, "DFT's_other_packings_above_it_eV_per_molecule": [0.03, 0.05], "notes_on_the_results": {"doubts": ["Protons moved as it relaxed. In each cell the molecules have given 4 to the face, where by the equation they give 3. The values are of the relaxed structure."]}}, {"molecules_per_nm²": 2.91, "area_per_molecule_Å²": 34.4, "molecules_in_the_cell": 2, "k_points": "2×3", "energy_of_the_equation_per_molecule_eV": {"rev-vdW-DF2": -4.0, "r²SCAN+rVV10": -4.5, "optB88-vdW": -4.28}, "energy_per_area_in_rev-vdW-DF2_eV_per_nm²": -11.6, "tilt_of_each_tail_degrees": [55, 63], "thickness_Å": 5.2, "gauche_bonds_within_the_cell's_tails": 0, "each_molecule's_bonds_to_the_face_Å": ["O–Ga 1.89, O–Ga 1.97, O–Ga 2.18", "O–Ga 1.92, O–Ga 1.99"], "packings_relaxed_with_the_potential": 437, "DFT's_other_packings_above_it_eV_per_molecule": [0.05, 0.27], "notes_on_the_results": {"doubts": ["Protons moved as it relaxed. In each cell the molecules have given 4 to the face, where by the equation they give 2. The values are of the relaxed structure.", "One of the face's O has moved by 3.7 Å under the layer, and the values include that change of the face."]}}, {"molecules_per_nm²": 1.46, "area_per_molecule_Å²": 68.7, "molecules_in_the_cell": 1, "k_points": "2×3", "energy_of_the_equation_per_molecule_eV": {"rev-vdW-DF2": -4.51, "r²SCAN+rVV10": -5.0, "optB88-vdW": -4.78}, "energy_per_area_in_rev-vdW-DF2_eV_per_nm²": -6.6, "tilt_of_each_tail_degrees": [101], "thickness_Å": 3.8, "gauche_bonds_within_the_cell's_tails": 0, "each_molecule's_bonds_to_the_face_Å": ["O–Ga 1.84, O–Ga 1.87"], "packings_relaxed_with_the_potential": 232, "DFT's_other_packings_above_it_eV_per_molecule": [0.0, 0.05, 0.11], "notes_on_the_results": {"doubts": ["Protons moved as it relaxed. In each cell the molecules have given 2 to the face, where by the equation they give 1. The values are of the relaxed structure."]}}], "between_the_densities": {"molecules_per_nm²_with_the_lowest_energy_per_molecule": {"rev-vdW-DF2": 1.46, "r²SCAN+rVV10": 1.46, "optB88-vdW": 1.46, "BEEF-vdW": 1.46}, "one_density_is_within_0.05_eV_of_the_lowest_in_every_method": true, "energy_of_each_added_molecule_eV": {"from 1.46 to 2.91 per nm²": {"rev-vdW-DF2": -3.5, "optB88-vdW": -3.8, "BEEF-vdW": -2.8}, "from 2.91 to 4.37 per nm²": {"rev-vdW-DF2": -2.5, "r²SCAN+rVV10": -2.7, "optB88-vdW": -2.8}}, "note": "An added molecule's energy is a small difference between two layers, which magnifies their errors several times."}, "structure_of_one_layer": {"molecules_per_nm²": 4.37, "cell_Å": [[2.884, 11.854, 0.0], [-5.797, 0.0, 0.0], [0.0, 0.0, 36.0]], "atoms_Å": ["Ga -2.88 7.38 1.37 held", "Ga -0.05 4.48 1.37 held", "Ga 1.46 10.06 1.40 held", "Ga -4.38 1.80 1.40 held", "O -1.26 7.88 1.00 held", "O -1.66 3.98 1.00 held", "O 1.37 8.22 1.04 held", "O -4.30 3.64 1.04 held", "O -4.34 0.07 1.01 held", "O 1.42 11.79 1.01 held", "Ga -1.46 0.98 2.49 held", "Ga -1.47 10.88 2.49 held", "Ga -2.79 4.06 2.47 held", "Ga -0.13 7.80 2.47 held", "O 0.07 2.01 2.72 held", "O -2.99 9.85 2.72 held", "O -2.98 2.07 2.68 held", "O 0.05 9.79 2.68 held", "O 0.10 5.85 2.57 held", "O -3.03 6.01 2.57 held", "Ga -2.92 6.96 4.20", "Ga -0.00 4.90 4.19", "Ga 1.54 9.97 4.27", "Ga -4.46 1.89 4.26", "O -1.29 7.80 4.11", "O -1.63 4.06 4.10", "O 1.30 7.98 4.15", "O -4.23 3.88 4.14", "O -4.33 -0.04 4.15", "O -1.49 0.04 4.16", "Ga -1.44 1.04 5.72", "Ga -1.48 10.82 5.72", "Ga -2.81 4.05 5.63", "Ga -0.12 7.81 5.66", "O 0.15 1.97 5.78", "O -3.08 9.89 5.79", "O -3.03 2.05 5.70", "O 0.11 9.81 5.72", "O 0.06 5.89 5.73", "O -2.97 5.98 5.74", "Ga -2.92 7.04 7.27", "Ga 0.01 4.83 7.25", "Ga 1.46 9.99 7.32", "Ga -4.39 1.87 7.30", "O -1.29 7.84 7.22", "O -1.59 3.97 7.16", "O 1.27 7.96 7.25", "O -4.18 3.91 7.23", "O -1.44 11.79 7.32", "O -1.45 0.07 7.33", "Ga -1.51 1.14 8.86", "Ga -1.40 10.74 8.88", "Ga -2.77 3.99 8.65", "Ga -0.09 7.82 8.74", "O 0.02 2.19 8.69", "O -2.96 9.70 8.70", "O -3.05 2.09 8.69", "O 0.13 9.76 8.74", "O -0.09 5.85 8.79", "O -2.98 5.96 8.80", "O -0.04 9.45 11.95", "P -0.26 8.01 11.38", "O -1.39 7.93 10.30", "O 1.01 7.56 10.58", "C -0.61 6.96 12.79", "C -1.67 7.56 13.72", "C -2.00 6.62 14.89", "C -3.10 7.18 15.79", "H -3.31 9.48 9.60", "H 0.35 6.82 13.32", "H -0.93 5.97 12.40", "H -2.59 7.78 13.15", "H -1.31 8.53 14.11", "H -1.08 6.45 15.48", "H -2.30 5.64 14.49", "H -3.34 6.49 16.62", "H -2.81 8.15 16.22", "H -4.03 7.34 15.21", "O 1.12 -0.13 10.41", "P -0.19 -0.33 11.23", "O -1.39 0.39 10.53", "O -0.54 -1.79 11.46", "C 0.05 0.55 12.78", "C -1.14 0.36 13.75", "C -1.03 -0.90 14.61", "C -2.29 -1.14 15.44", "H -3.91 6.50 11.28", "H 0.17 1.61 12.50", "H 0.99 0.21 13.23", "H -2.08 0.33 13.17", "H -1.21 1.24 14.41", "H -0.15 -0.80 15.28", "H -0.83 -1.77 13.96", "H -2.20 -2.03 16.08", "H -2.51 -0.27 16.09", "H -3.16 -1.29 14.77", "O -4.66 4.03 10.43", "P -3.43 4.30 11.31", "O -2.14 4.02 10.48", "O -3.43 5.79 11.85", "C -3.34 3.32 12.82", "C -4.42 3.69 13.84", "C -4.30 2.91 15.15", "C -5.37 3.31 16.17", "H 0.95 9.78 11.73", "H -2.33 3.49 13.24", "H -3.39 2.26 12.52", "H -5.43 3.53 13.40", "H -4.36 4.77 14.06", "H -3.29 3.09 15.58", "H -4.36 1.82 14.95", "H -5.28 2.74 17.10", "H -5.29 4.38 16.42", "H -6.38 3.14 15.76", "H 0.41 2.62 9.50", "H 0.38 5.39 9.55", "H -2.40 6.34 9.50"]}, "run_times": ["rev-vdW-DF2 relaxation of a molecule in VASP, with the learned potential PET-MAD-S choosing the steps, 4 runs (19 atoms): 325 to 1,616 s each on 32 vCPUs (AMD EPYC).", "single points of a molecule in VASP, in rev-vdW-DF2, optB88-vdW, BEEF-vdW (19 atoms): 177 s on 32 vCPUs (Intel Xeon).", "single points of a molecule in VASP, in r²SCAN+rVV10 (19 atoms): 283 s on 32 vCPUs (AMD EPYC).", "search over packings with the learned potential PET-MAD-S and D3, 21 runs (86 to 117 atoms): 675 to 1,927 s each on 32 vCPUs (AMD EPYC, Intel Xeon).", "rev-vdW-DF2 relaxation in VASP, with the learned potential PET-MAD-S choosing the steps, 14 runs (60 to 117 atoms): 512 to 1,765 s each on 32 vCPUs (AMD EPYC, Intel Xeon).", "single points in VASP, in rev-vdW-DF2, optB88-vdW, BEEF-vdW, 4 runs (60 to 117 atoms): 710 to 1,330 s each on 32 vCPUs (AMD EPYC, Intel Xeon).", "single points in VASP, in r²SCAN+rVV10, 4 runs (60 to 117 atoms): 2,019 to 3,401 s each on 32 vCPUs (AMD EPYC, Intel Xeon).", "single points in VASP, in rev-vdW-DF2, with spin, 3 runs (79 to 117 atoms): 510 to 749 s each on 32 vCPUs (AMD EPYC).", "search over packings with the learned potential PET-MAD-S and D3, 10 runs (73 to 79 atoms): 334 to 1,040 s each on 16 vCPUs (AMD EPYC, Intel Xeon)."]}